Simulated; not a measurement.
{"series": "Pairs of F on a site of O with a defect on a site of O in θ-Al2O3, at the charge -1", "what_changes": "the partner", "about": "These values are gathered from the members' own records, and the series may have further members that aren't given here. A pair of members is compared in the methods that have both. The methods disagree on it if two put it in opposite orders, each by more than any stated margin, and it's otherwise too close to tell if one is within that margin. Signs are counted likewise. A percentage is null where the mean size is within the margin. Agreement between methods doesn't show that they're right.", "quantities": [{"quantity": "the relaxation volume with the Fermi level tied to the valence band's edge, in Å³", "methods_and_checks": ["Plane-wave PAW DFT, from supercells' stresses, with each method on its own lattice. Against measurements, and as a share of their mean size, HSE06 missed the volumes of 12 dopants in Si, Ge, GaAs and diamond by 20% on average, the pressure shifts of 16 levels in Si, Ge, GaAs and InP by 19%, and the traceless dipoles of 6 defects in Si and diamond by 26%, with every clear sign right. Most of those levels' shifts are largely the band's own. No other host was checked, and so no oxide or nitride."], "members": [{"member": "F on a site of O", "HSE06": 9.0, "DD-r²SCAN": 8.5, "r²SCAN": 9.1}, {"member": "a vacancy of O", "HSE06": 3.0, "DD-r²SCAN": 2.8, "r²SCAN": 3.0}], "agreement": {"margin": 0.7, "all methods": {"on_each_member's_sign": {"agree": 2, "disagree": 0}, "on_each_pair's_order": {"agree": 1, "disagree": 0}}, "DD-r²SCAN against HSE06": {"on_each_member's_sign": {"agree": 2, "disagree": 0}, "on_each_pair's_order": {"agree": 1, "disagree": 0}, "mean_difference": -0.35, "mean_absolute_difference_as_percent_of_the_mean_size": 5.8, "mean_absolute_difference_in_changes_between_members_as_percent_of_their_mean_size": 5.0}, "r²SCAN against HSE06": {"on_each_member's_sign": {"agree": 2, "disagree": 0}, "on_each_pair's_order": {"agree": 1, "disagree": 0}, "mean_difference": 0.05, "mean_absolute_difference_as_percent_of_the_mean_size": 0.8, "mean_absolute_difference_in_changes_between_members_as_percent_of_their_mean_size": 1.7}}}]}